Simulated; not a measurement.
{"formula": "La4PtAg3", "space_group": "Pmm2", "property": "Bader charges", "method": {"name": "r²SCAN, with Bader's analysis of the density", "program": "our DFT code", "known_error": "In our tests on over 100 crystals, our DFT code's and VASP's mean charges of an element differed by 0.01 e in the median, and by about 0.3 e at most, in perchlorates, where our DFT code's match a calculation with all the electrons."}, "notes": ["Sites are numbered by element in the order of the structure's list, and are given only where an element's atoms differ by 0.05 e or more.", "A Bader charge is not an oxidation state: in a salt it's usually smaller, and in an alloy it also counts how the atoms share the space.", "Our own script averages the atoms' charges, and gives any maximum of the density on a bond between two like atoms of a non-metal or metalloid to those atoms.", "Electrons between the atoms, as in an electride, count as an atom's unless the density has a maximum there.", "The values leave out spin–orbit coupling."], "structure": {"cell": {"a": 4.03, "b": 4.862, "c": 11.382}, "sites": [["La", "1a", 0, 0, 0], ["La", "1b", 0, 0.5, 0.2909], ["La", "1c", 0.5, 0, 0.5305], ["La", "1d", 0.5, 0.5, 0.7877], ["Pt", "1a", 0, 0, 0.7383], ["Ag", "1b", 0, 0.5, 0.5724], ["Ag", "1c", 0.5, 0, 0.2271], ["Ag", "1d", 0.5, 0.5, 0.0719]], "relaxed_in": "r²SCAN", "starting_structure": "a guess, made by putting other elements into a known structure and scaling its cell"}, "values": {"mean_charges_e": {"La": 1.36, "Pt": -1.77, "Ag": -1.23}, "charges_of_unlike_sites_e": {"La1": 1.34, "La2": 1.32, "La3": 1.36, "La4": 1.42, "Ag1": -1.17, "Ag2": -1.24, "Ag3": -1.27}, "mean_basin_volumes_Å3": {"La": 25.3, "Pt": 31.6, "Ag": 30.2}}, "ground_state": {"method": "r²SCAN", "program": "our DFT code", "energy_above_hull_meV_per_atom": 19, "magnetic_order": "none"}, "run_times": {"this_property": ["Our DFT code, r²SCAN single point with Bader charges (8 atoms, 378 k-points): 74 s on 4 vCPUs (Intel Xeon)."]}}